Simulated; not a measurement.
{"property": "nucleation of a metal on a surface: a small cluster, flat against heaped", "metal": "Mg", "atoms": 3, "substrate": "4H-SiC(0001), with one H on each top Si atom", "series": ["Mg clusters on 4H-SiC(0001), with one H on each top Si atom, by the number of atoms", "Clusters of 3 atoms on 4H-SiC(0001), with one H on each top Si atom, by the metal", "Clusters of 3 Mg atoms, by the substrate"], "slab": "The slab was cut from the bulk crystal, with 4 bilayers and an H-capped back. The lowest bilayer and its H are held. Its cell has 120 atoms. It ends on a hexagonally stacked bilayer, which is one of this polytype's two sorts of terrace.", "method": "Plane-wave PAW DFT, with a dipole correction, a 2×2 k-mesh and 0.03 eV of Gaussian smearing, from which the energies are extrapolated to none. r²SCAN+rVV10 (cutoff 510 eV) chose the structures. PBEsol (510 eV) and rev-vdW-DF2 (510 eV) relaxed those again wherever they give a value, with no wider search. All are on r²SCAN+rVV10's lattice. In the DFT code each final energy had a search for lower electronic states with collinear spins, which doesn't try every magnetic order. There is no spin–orbit, zero-point or thermal term, and no vibrations were calculated. The free atom is in each method's lowest state, which needn't be the real atom's.", "search": "The learned potentials PET-MAD-S v1.6.0 and PET-OMat-S v1.0.0 (with D3) and a third one relaxed 370 random, grown and altered starts, and any that split or came within 4.3 Å of its periodic image was dropped. r²SCAN+rVV10 at 450 eV on a 1×1 k-mesh shifted off Γ began to relax 16 of their low structures, and went on with 8, of which 4 had the full settings. A potential also chose some of the relaxations' steps, but every structure here ends on DFT's own forces (at most 0.06 eV/Å, or 0.08 in the other relaxed methods).", "definitions": "A cluster is heaped if an atom sits on top of others, or stands over 1.2 Å above one and clearly further from the slab, so an upright one counts. Any other is called flat, and can be tilted, puckered or even three-dimensional. Either may be a saddle. One under which a bond of the slab has parted counts apart, as reacted. Reactions, alloying and defects weren't searched for. But for their difference, the energies are of the lower of flat and heaped, and a positive binding is a gain.", "known_errors": "This method missed our own marks against measurements. In r²SCAN+rVV10, dimers' binding on metals had a median error of 47% (0.09 eV; always guessing the measured median gives 34%), too strong in 6 of 14, with the right sign in 10 of 11 changes over 0.1 eV. Lone atoms' binding, nearly all on metals, had a median error of 26% (0.53 eV; always guessing the measured median gives 15%), too strong in 21 of 26, with the right sign in 48 of 62 changes over 0.1 eV. Whether the flat cluster of six is the lower gave the observed wetting in 50 of 59 pairs, and wrongly said 'wets' in 9 and 'does not wet' in 0, while guessing that metals alone are wetted gets 50. No nitride, silica or passivated face was among these. A search of twice the effort from another seed, on 25 random pairs of this sort, ended over 0.1 eV lower for 8 of 129 structures and as much higher for 1 (by at most 1.2 eV, or 11% of that one's binding against free atoms). It found 6 forms that the first hadn't, and missed 3. With a denser mesh (and a metal one layer thicker) or a wider sheet, the binding per atom of 12 clusters of four against free atoms moved by at most 0.09 eV (2%). Heaped less flat moved by at most 0.11 eV (10% of its mean size), but for one case whose new search missed the lowest heap, by 2.0 eV.", "doubts": ["Some of these results are doubtful; see the notes after them."], "energies_eV": {"heaped less flat, for the whole cluster (positive if flat is lower)": {"r²SCAN+rVV10": 0.18, "PBEsol": 0.18, "rev-vdW-DF2": 0.18}, "binding per atom, against lone adatoms": {"r²SCAN+rVV10": 0.24, "PBEsol": 0.28, "rev-vdW-DF2": 0.13}, "binding of the last atom, against a lone adatom": {"r²SCAN+rVV10": 0.55, "PBEsol": 0.61, "rev-vdW-DF2": 0.31}, "energy per atom over the bulk metal": {"r²SCAN+rVV10": 1.48, "PBEsol": 1.38, "rev-vdW-DF2": 1.12}, "binding per atom, against free atoms": {"r²SCAN+rVV10": 0.34, "PBEsol": 0.34, "rev-vdW-DF2": 0.26}}, "agreement_on_the_sign": {"heaped less flat, for the whole cluster (positive if flat is lower)": "all 3 methods agree", "binding per atom, against lone adatoms": "all 3 methods agree"}, "structures_in_r²SCAN+rVV10": {"surface_cell_ang": [[10.65, 0.0], [-5.33, 9.22]], "flat": {"shape": "planar", "raised_atoms": 0, "distances_between_neighbours_ang": [3.19, 3.2, 3.21], "each_atom's_nearest_in_the_slab_ang": ["H 3.21", "H 3.16, H 3.32, H 3.43", "H 3.18, H 3.36, H 3.44"], "heights_over_the_clean_slab's_highest_atom_but_H_ang": [4.3, 4.27, 4.3], "largest_move_of_a_slab_atom_but_H_ang": 0.01, "bader_charge_e": 0.15, "atoms'_Hirshfeld_moments_muB": [0.0, 0.0, 0.0], "moment_of_the_cell_muB": 0.0, "highest_filled_and_lowest_empty_level_on_the_mesh_from_the_vacuum_eV": [-4.27, -3.42], "binding_within_the_cluster_lifted_off_and_frozen_eV": 0.62, "binding_of_that_frozen_cluster_to_the_slab_eV": 0.4, "distance_to_its_periodic_image_ang": 7.8, "atoms_from_its_middle_ang": ["Mg -0.68 1.71 0.01", "Mg 1.83 -0.27 -0.02", "Mg -1.15 -1.44 0.01"], "nearest_slab_atoms_ang": ["H 2.69 -1.52 -2.80", "H -2.64 -1.54 -2.80", "H 0.01 3.09 -2.80", "H 0.02 0.01 -2.79", "H -2.64 1.56 -2.79", "H 2.69 1.55 -2.79", "H 0.01 -3.06 -2.79"]}, "heaped": {"shape": "planar", "raised_atoms": 1, "distances_between_neighbours_ang": [3.24, 3.27, 3.27], "each_atom's_nearest_in_the_slab_ang": ["H 6.05", "H 3.45", "H 3.44"], "heights_over_the_clean_slab's_highest_atom_but_H_ang": [7.36, 4.54, 4.54], "largest_move_of_a_slab_atom_but_H_ang": 0.0, "bader_charge_e": 0.09, "atoms'_Hirshfeld_moments_muB": [0.0, 0.0, 0.0], "moment_of_the_cell_muB": 0.0, "highest_filled_and_lowest_empty_level_on_the_mesh_from_the_vacuum_eV": [-4.34, -3.39], "binding_within_the_cluster_lifted_off_and_frozen_eV": 0.62, "binding_of_that_frozen_cluster_to_the_slab_eV": 0.23, "distance_to_its_periodic_image_ang": 8.0, "atoms_from_its_middle_ang": ["Mg -0.19 0.00 1.88", "Mg 0.09 -1.62 -0.94", "Mg 0.10 1.62 -0.94"], "nearest_slab_atoms_ang": ["H -1.45 1.85 -4.00", "H -1.45 -1.23 -4.00", "H 1.21 -2.76 -4.00", "H 1.21 0.31 -4.00", "H 1.21 3.38 -4.00"]}}, "lone_adatom": {"binding_against_the_free_atom_eV": {"r²SCAN+rVV10": 0.1, "PBEsol": 0.06, "rev-vdW-DF2": 0.12}, "in_r²SCAN+rVV10": {"each_atom's_nearest_in_the_slab_ang": ["H 3.49"], "heights_over_the_clean_slab's_highest_atom_but_H_ang": [4.51], "largest_move_of_a_slab_atom_but_H_ang": 0.0, "bader_charge_e": 0.04, "atoms'_Hirshfeld_moments_muB": [0.0], "moment_of_the_cell_muB": 0.0, "highest_filled_and_lowest_empty_level_on_the_mesh_from_the_vacuum_eV": [-4.78, -3.36]}}, "free_atom's_unpaired_electrons": {"r²SCAN+rVV10": 0.0, "PBEsol": 0.0, "rev-vdW-DF2": 0.0, "HSE06+D3(BJ)": 0.0}, "bulk_metal_cohesive_energy_eV": {"r²SCAN+rVV10": 1.82, "PBEsol": 1.72, "rev-vdW-DF2": 1.37}, "clean_slab_in_r²SCAN+rVV10": {"band_edges_from_the_vacuum_on_a_3x3_mesh_through_Gamma_eV": [-6.13, -3.29]}, "other_runs": "Those of the lone adatom, the clean slab and the other references are in this pair's record of two atoms, and each smaller cluster's in its own.", "notes_on_the_results": {"doubts": ["The lone adatom is only metastable. A separate search found one that stretches or opens a bond of the surface, and is more strongly bound by 0.17 eV in r²SCAN+rVV10 (63% of its binding) and 0.14 eV in PBEsol (71% of its binding)."]}, "run_times": ["relaxations with a learned potential, and not DFT, 4 runs (123 atoms): 1 to 13 s each on one shared H100.", "search for a cluster's structures on the learned potential PET-MAD-S v1.6.0 (123 atoms): 353 s on 8 vCPUs (Intel Xeon).", "search for a cluster's structures on the learned potential PET-OMat-S v1.0.0 (123 atoms): 442 s on 8 vCPUs (AMD EPYC).", "r²SCAN+rVV10 points of a first look at a cluster, in the DFT code, 6 runs (123 atoms): 10 to 12 s each on one H100.", "r²SCAN+rVV10 points of a first look at a cluster (first steps chosen on PET-MAD-S v1.6.0, corrected to them), in the DFT code, 4 runs (123 atoms): 20 to 23 s each on one H100.", "r²SCAN+rVV10 points of a first look at a cluster (first steps chosen on PET-OMat-S v1.0.0, corrected to them), in the DFT code, 6 runs (123 atoms): 17 to 19 s each on one H100.", "r²SCAN+rVV10 points that relax a cluster (first steps chosen on PET-OMat-S v1.0.0, corrected to them), in the DFT code, 2 runs (123 atoms): 22 to 35 s each on one H100.", "r²SCAN+rVV10 points that relax a cluster, in the DFT code (123 atoms): 8 s on one H100.", "r²SCAN+rVV10 points that relax a cluster, with the search for lower states (first steps chosen on PET-OMat-S v1.0.0, corrected to them), in the DFT code (123 atoms): 21 s on one H100.", "r²SCAN+rVV10 points that relax a cluster, with the search for lower states, in the DFT code, 3 runs (123 atoms): 18 to 33 s each on one H100.", "PBEsol points that relax a cluster, with the search for lower states (first steps chosen on PET-OMat-S v1.0.0, corrected to them), in the DFT code (123 atoms): 35 s on one H100.", "rev-vdW-DF2 points that relax a cluster, with the search for lower states (first steps chosen on PET-OMat-S v1.0.0, corrected to them), in the DFT code (123 atoms): 24 s on one H100.", "r²SCAN+rVV10 single points of a cluster lifted off its slab, with the search for lower states, in the DFT code, 2 runs (3 atoms): 10 to 11 s each on one H100.", "PBEsol points that relax a cluster, with the search for lower states, in the DFT code (123 atoms): 15 s on one H100.", "rev-vdW-DF2 points that relax a cluster, with the search for lower states, in the DFT code (123 atoms): 16 s on one H100."]}